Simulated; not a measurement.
{"series": "Pairs of Sr on a site of La with a defect on a site of La in hexagonal La2O3, at the charge -2", "what_changes": "the partner", "about": "These values are gathered from the members' own records, and the series may have further members that aren't given here. A pair of members is compared in the methods that have both. The methods disagree on it if two put it in opposite orders, each by more than any stated margin, and it's otherwise too close to tell if one is within that margin. Signs are counted likewise. A percentage is null where the mean size is within the margin. Agreement between methods doesn't show that they're right.", "quantities": [{"quantity": "the relaxation volume with the Fermi level tied to the valence band's edge, in Å³", "methods_and_checks": ["Plane-wave PAW DFT, from supercells' stresses, with each method on its own lattice. Against measurements, and as a share of their mean size, HSE06 missed the volumes of 12 dopants in Si, Ge, GaAs and diamond by 20% on average, the pressure shifts of 16 levels in Si, Ge, GaAs and InP by 19%, and the traceless dipoles of 6 defects in Si and diamond by 26%, with every clear sign right. Most of those levels' shifts are largely the band's own. No other host was checked, and so no oxide or nitride."], "members": [{"member": "Hf on a site of La", "note": "This volume probably depends on the supercell.", "HSE06": 8.1, "DD-r²SCAN": 5.0}, {"member": "Si on a site of La", "HSE06": 9.5, "DD-r²SCAN": 7.1, "r²SCAN": 6.7}]}]}